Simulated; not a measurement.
{"formula": "K2Sn(AsO4)2", "space_group": "P-3", "property": "effective masses", "method": {"name": "r²SCAN without spin–orbit coupling or phonons, as the bare bands' conductivity masses, averaged over each edge's carriers at 300 K", "program": "The DFT code and BoltzTraP2 26.3.1", "known_error": "We have no test on bands as narrow as its holes', whose masses depend strongly on the functional, and whose real carriers often hop as small polarons, while in our tests the electrons' masses of 12 semiconductors were 8% off HSE06's."}, "notes": ["A carrier's mass is the harmonic mean over directions.", "The distance to the next band is the least at one k-point, among the states within 0.1 eV of the edge.", "The remaining notes are on the crystal's structure and ground state.", "The gap in r²SCAN is typically 20 to 30% too narrow, by our tests."], "values": {"electron_mass_mₑ": 0.54, "electron_masses_by_direction_mₑ": {"in the ab plane": 0.49, "along c": 0.67}, "electron_density_of_states_mass_mₑ": 0.53, "effective_density_of_conduction_states_at_300_K_per_cm3": 9.7e+18, "conduction_bottom_at": "Γ", "distance_to_the_next_conduction_band_eV": 1.97, "hole_mass_mₑ": 11, "hole_masses_by_direction_mₑ": {"in the ab plane": 11, "along c": 9.6}, "hole_density_of_states_mass_mₑ": 16, "effective_density_of_valence_states_at_300_K_per_cm3": 1.6e+21, "valence_top_at": "A", "distance_to_the_next_valence_band_eV": 0.0}, "structure": {"cell": {"a": 5.128, "c": 9.375}, "sites": [["K", "2d", "1/3", "2/3", 0.3578], ["Sn", "1a", 0, 0, 0], ["As", "2d", "1/3", "2/3", 0.8148], ["O", "2d", "1/3", "2/3", 0.6374], ["O", "6g", 0.0336, 0.3382, 0.8706]], "relaxed_in": "r²SCAN", "starting_structure": "a guess, made by putting other elements into another crystal's structure, and relaxing or resizing it with learned potentials"}, "ground_state": {"method": "r²SCAN", "program": "dft", "energy_above_hull_meV_per_atom": 0, "magnetic_order": "none"}, "notes_on_the_results": {"notes": ["Two bands meet at the valence top, to within 5 meV."]}, "run_times": {"this_property": ["r²SCAN single point with band energies, 2 runs (13 atoms, 48 k-points): 9 s (bands at 1 k-point) and 17 s (bands at 52 k-points) on 4 vCPUs (Intel Xeon).", "r²SCAN single point with band energies, 4 runs (13 atoms, 48 k-points): from 7 s (bands at 81 k-points) to 24 s (bands at 320 k-points) on 16 vCPUs (Intel Xeon), summing to 75 s.", "BoltzTraP2, band interpolation and Boltzmann transport (13 atoms, 7 bands, 358 irreducible k-points): 7 s on 4 vCPUs (AMD EPYC).", "Together these used 22 vCPU-minutes."]}}